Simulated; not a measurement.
{"formula": "La5InAl5", "space_group": "P-6m2", "property": "Bader charges", "method": {"name": "r²SCAN, with Bader's analysis of the density", "program": "our DFT code", "known_error": "In our tests on over 100 crystals, our DFT code's and VASP's mean charges of an element differed by 0.01 e in the median, and by about 0.3 e at most, in perchlorates, where our DFT code's match a calculation with all the electrons."}, "notes": ["Sites are numbered by element in the order of the structure's list, and are given only where an element's atoms differ by 0.05 e or more.", "A Bader charge is not an oxidation state: in a salt it's usually smaller, and in an alloy it also counts how the atoms share the space.", "Our own script averages the atoms' charges, and gives any maximum of the density on a bond between two like atoms of a non-metal or metalloid to those atoms.", "Electrons between the atoms, as in an electride, count as an atom's unless the density has a maximum there."], "values": {"mean_charges_e": {"La": 1.06, "In": -1.75, "Al": -0.71}, "charges_of_unlike_sites_e": {"Al1": -0.95, "Al2": -0.55}, "mean_basin_volumes_Å3": {"La": 26.5, "In": 43.2, "Al": 23.4}}, "structure": {"cell": {"a": 5.662, "c": 10.54}, "sites": [["La", "1a", 0, 0, 0], ["La", "2h", "1/3", "2/3", 0.3217], ["La", "2i", "2/3", "1/3", 0.2054], ["In", "1c", "1/3", "2/3", 0], ["Al", "2g", 0, 0, 0.2956], ["Al", "3k", 0.8277, 0.1723, 0.5]], "relaxed_in": "r²SCAN", "starting_structure": "a guess, made by putting other elements into another crystal's structure, and relaxing or resizing it with learned potentials"}, "ground_state": {"method": "r²SCAN", "program": "our DFT code", "energy_above_hull_meV_per_atom": 0, "magnetic_order": "none"}, "run_times": {"this_property": ["Our DFT code, r²SCAN single point with Bader charges (11 atoms, 405 k-points): 44 s on 4 vCPUs (AMD EPYC)."]}}